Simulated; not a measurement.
{"material": "Cmc2₁ Ag₂GeS₃(100) on Pa-3 MgTe₂(110)", "family": "junctions of semiconductors and insulators", "design": {"substrate": "MgTe2", "film": "Ag2GeS3", "fit": 1}, "method": "One abrupt interface between two stoichiometric slabs in vacuum, at 0 K, with the film strained to the substrate. Indices are on the axes of each space group's standard setting. Each crystal was relaxed beforehand in r²SCAN+rVV10 in VASP. The learned potential PET-MAD ranked its faces and endings, and with D3 chose the arrangement, and but for magnetic metals and some other magnets set the film's thinning and inner displacements and each slab's far face, which DFT holds as they are. r²SCAN+rVV10 in our DFT code (PAW, 480 eV, dipole correction) relaxed up to 6 Å on each side of the interface, and the same atoms of each slab alone, for up to three pairs of endings. The values are those of the pair with the highest work of separation less the cost of its two cuts, which is the potential's less what the bare slabs gain in DFT. Band edges are those of the unstrained bulk crystals in HSE06, plus any spin–orbit shift from r²SCAN in VASP, lined up by the atoms' potentials in each slab's middle, and followed to the interface along any field there.", "check_against_measurements": {"summary": "The valence offsets were compared with published measurements on 103 pairs, whatever face was measured, and the conduction offsets on 40, many of them derived from measured gaps. They were 0.91 and 0.93 eV off (root mean square). Half of the valence offsets were within 0.38 eV, but 19 missed by over 1 eV, and the worst by 3.9 eV. Sorted afterwards, those with a face that is said to be made neutral by a partly filled plane, or with a warning of a field, did no better than predicting no change, and those with a gap of over 6 eV were about 1.2 eV off. The work and the dipole are unchecked. About a fifth of the library was added after this comparison: most of its magnets, ordered alloys and semimetals, every crystal of over 24 atoms, and those with Pr, Nd or a noble gas.", "properties": {"valence offset": {"bar": "missed, with a mean error in a change of 0.92 eV, against a bar of 0.35 and 1.76 for predicting no change", "least_change_taken_as_resolved": "0.95 eV"}, "conduction offset": {"bar": "missed, with a mean error in a change of 0.70 eV, against a bar of 0.35 and 1.42 for predicting no change", "least_change_taken_as_resolved": "0.95 eV"}}}, "warnings": ["Nothing tests how far the two crystals would react in time, or whether this interface could be grown. Other faces, endings or oxygen contents can give very different values."], "caution": "Some of these results are doubtful; see the notes after them.", "substrate": {"formula": "MgTe2", "space_group": "Pa-3", "lattice_lengths_A": [7.043, 7.043, 7.043], "face": "(110)", "cells_in_the_ending": 1, "outer_planes_before_relaxing": "Te, Mg₂Te₂ at 1.1 Å, Te₂ at 2.4 Å (the cut goes through a plane of Te₂, and leaves it partly filled, with Te)", "on_the_relaxed_bare_face": "each element's outermost atom lies at a depth of 0.0 Å for Te and 1.5 Å for Mg", "hse06_gap_eV": 1.74, "r2scan_rvv10_gap_without_spin_orbit_coupling_eV": 1.33, "spin_orbit_coupling_included": true, "bare_ionisation_energy_eV": 5.43, "bare_electron_affinity_eV": 3.69}, "film": {"formula": "Ag2GeS3", "space_group": "Cmc2_1", "lattice_lengths_A": [11.71, 6.995, 6.43], "face": "(100)", "cells_in_the_ending": 1, "outer_planes_before_relaxing": "Ag₂S₂, Ge₂S₂ at 1.8 Å", "on_the_relaxed_bare_face": "each element's outermost atom lies at a depth of 0.0 Å for S, 0.7 Å for Ag and 1.8 Å for Ge", "note": "The lattice lengths are the unstrained crystal's, and the bare levels the strained film's.", "hse06_gap_eV": 1.62, "r2scan_rvv10_gap_without_spin_orbit_coupling_eV": 0.92, "spin_orbit_coupling_included": true, "bare_ionisation_energy_eV": 6.25, "bare_electron_affinity_eV": 4.63}, "fit": "3 cells of Ag₂GeS₃(100) on 2 of MgTe₂(110), with [010] along [001], in 140.3 Å² and 252 atoms; the film is strained by +3.3% and +0.7% in the plane and −2.5% along its normal", "values": {"valence_offset_eV": -0.75, "conduction_offset_eV": -0.87, "work_of_separation_J_per_m2": 0.34, "shortest_distance_across_A": 2.69, "interface_dipole_eV": 0.07, "alignment": "staggered (type II), with the lower conduction edge in Ag₂GeS₃ and the higher valence edge in MgTe₂"}, "standard_errors": {}, "definitions": {"valence_offset_eV": "The film's valence edge less the substrate's.", "conduction_offset_eV": "The film's conduction edge less the substrate's.", "work_of_separation_J_per_m2": "The energy to part the interface into two relaxed slabs, with the film still strained.", "shortest_distance_across_A": "The shortest distance between an atom of the substrate and one of the film.", "interface_dipole_eV": "How far joining raises the film's levels against the substrate's, from where a common vacuum level puts them."}, "search": ["the learned potential PET-MAD, with D3's dispersion, relaxed 32 placings, and has a work of separation of 0.38 J/m² for this one", "MgTe₂ ends, before relaxing and in one cell of its face, in Te, Mg₂Te₂ at 1.1 Å, Te₂ at 2.4 Å (the cut goes through a plane of Te₂, and leaves it partly filled, with Te)", "Ag₂GeS₃ ends, before relaxing and in one cell of its face, in Ag₂S₂, Ge₂S₂ at 1.8 Å"], "other_endings": [], "bonding": "shortest distance across 2.69 Å (S–Mg, the film's atom first); contacts within 1.17 times their covalent radii and 0.7 Å of both atoms' shortest: S–Mg 0.7 per nm² at 2.69 Å, Ag–Te 2.9 per nm² at 2.79–3.01 Å", "structure": {"cell_A": [[7.043, 0.0, 0.0], [0.0, 19.921, 0.0], [0.0, 0.0, 57.6]], "symbols": "Te Mg Mg Te Te Te Te Mg Mg Te Te Te Te Mg Mg Te Te Te Te Mg Mg Te Te Te Te Mg Mg Te Te Te Te Mg Mg Te Te Te Te Mg Mg Te Te Te Te Mg Mg Te Te Te Te Mg Mg Te Te Te Te Mg Mg Te Te Te Te Mg Mg Te Te Te Te Mg Mg Te Te Te Te Mg Mg Te Te Te Te Mg Mg Te Te Te Te Mg Mg Te Te Te Te Mg Mg Te Te Te Te Mg Mg Te Te Te Te Mg Mg Te Te Te S S Ag Ag Ge Ge S S Ag Ag S S S S Ag Ag Ge Ge S S Ag Ag S S S S Ag Ag Ge Ge S S Ag Ag S S S S Ag Ag Ge Ge S S Ag Ag S S S S Ag Ag Ge Ge S S Ag Ag S S S S Ag Ag Ge Ge S S Ag Ag S S S S Ag Ag Ge Ge S S Ag Ag S S S S Ag Ag Ge Ge S S Ag Ag S S S S Ag Ag Ge Ge S S Ag Ag S S S S Ag Ag Ge Ge S S Ag Ag S S S S Ag Ag Ge Ge S S Ag Ag S S S S Ag Ag Ge Ge S S Ag Ag S S", "substrate_atoms": 108, "positions_from_the_learned_potential_A": [[4.68, 4.92, 6.54], [6.94, 0.11, 8.17], [7.02, 5.01, 8.08], [2.59, 1.09, 7.69], [4.37, 8.89, 7.61], [2.85, 5.05, 8.64], [6.17, 2.6, 9.17], [3.57, 7.52, 10.11], [3.38, 2.48, 10.16], [6.23, 6.39, 10.37], [0.88, 8.56, 10.29], [0.77, 2.49, 11.42], [4.3, 0.02, 11.57], [0.0, 4.98, 12.72], [0.0, 0.0, 12.72], [2.72, 6.11, 12.72], [4.32, 3.85, 12.72], [2.72, 0.0, 13.85], [6.25, 7.47, 14.08], [3.52, 2.49, 15.21], [3.52, 7.47, 15.21], [6.25, 1.36, 15.21], [0.8, 3.62, 15.21], [0.8, 7.47, 16.34], [4.32, 4.98, 16.57], [0.0, 0.0, 17.7], [0.0, 4.98, 17.7], [2.72, 1.13, 17.7], [4.32, 8.83, 17.7], [2.72, 4.98, 18.83], [6.25, 2.49, 19.06], [3.52, 7.47, 20.19], [3.52, 2.49, 20.19], [6.25, 6.34, 20.19], [0.8, 8.6, 20.19], [0.8, 2.49, 21.32], [4.32, 0.0, 21.55], [0.0, 4.98, 22.68], [0.0, 0.0, 22.68], [2.72, 6.11, 22.68], [4.32, 3.85, 22.68], [2.73, 19.9, 23.8], [6.15, 7.46, 24.02], [3.58, 2.46, 25.18], [3.45, 7.46, 25.21], [6.3, 1.3, 25.39], [0.88, 3.54, 24.85], [0.7, 7.36, 26.27], [3.99, 4.93, 26.66], [0.39, 0.24, 27.77], [6.8, 4.82, 27.06], [3.08, 1.17, 27.77], [4.14, 8.88, 27.69], [1.98, 4.09, 28.56], [4.68, 14.88, 6.54], [6.94, 10.07, 8.17], [7.02, 14.97, 8.08], [2.59, 11.05, 7.69], [4.37, 18.85, 7.61], [2.85, 15.01, 8.64], [6.17, 12.56, 9.17], [3.57, 17.48, 10.11], [3.38, 12.44, 10.16], [6.23, 16.35, 10.37], [0.88, 18.52, 10.29], [0.77, 12.45, 11.42], [4.3, 9.98, 11.57], [0.0, 14.94, 12.72], [0.0, 9.96, 12.72], [2.72, 16.07, 12.72], [4.32, 13.81, 12.72], [2.72, 9.96, 13.85], [6.25, 17.43, 14.08], [3.52, 12.45, 15.21], [3.52, 17.43, 15.21], [6.25, 11.32, 15.21], [0.8, 13.58, 15.21], [0.8, 17.43, 16.34], [4.32, 14.94, 16.57], [0.0, 9.96, 17.7], [0.0, 14.94, 17.7], [2.72, 11.09, 17.7], [4.32, 18.79, 17.7], [2.72, 14.94, 18.83], [6.25, 12.45, 19.06], [3.52, 17.43, 20.19], [3.52, 12.45, 20.19], [6.25, 16.3, 20.19], [0.8, 18.56, 20.19], [0.8, 12.45, 21.32], [4.32, 9.96, 21.55], [0.0, 14.94, 22.68], [0.0, 9.96, 22.68], [2.72, 16.07, 22.68], [4.32, 13.81, 22.68], [2.73, 9.98, 23.83], [6.44, 17.44, 24.0], [3.5, 12.45, 25.22], [3.74, 17.39, 25.08], [6.19, 11.32, 25.19], [0.78, 13.56, 25.18], [1.04, 17.41, 26.34], [4.51, 14.88, 26.54], [6.96, 9.74, 27.54], [0.18, 15.02, 27.62], [2.44, 11.05, 27.55], [4.84, 18.96, 27.22], [2.79, 15.45, 28.58], [0.53, 18.65, 51.06], [3.35, 2.05, 51.06], [1.17, 1.05, 50.41], [2.71, 4.36, 50.41], [4.35, 1.52, 49.22], [6.57, 18.13, 49.22], [4.48, 19.07, 49.18], [6.44, 2.47, 49.17], [2.95, 4.55, 47.43], [0.94, 1.24, 47.42], [3.31, 2.06, 47.37], [0.58, 18.66, 47.37], [4.11, 18.67, 45.29], [6.81, 2.09, 45.29], [4.44, 1.25, 45.16], [6.48, 4.61, 45.16], [0.81, 1.54, 43.46], [3.06, 18.12, 43.46], [0.97, 19.09, 43.46], [2.91, 2.48, 43.46], [6.48, 4.6, 41.76], [4.44, 1.26, 41.76], [6.82, 2.08, 41.63], [4.11, 18.68, 41.64], [0.59, 18.67, 39.58], [3.29, 2.09, 39.58], [0.92, 1.25, 39.46], [2.96, 4.61, 39.45], [4.34, 1.54, 37.76], [6.58, 18.12, 37.76], [4.49, 19.09, 37.75], [6.43, 2.48, 37.76], [2.96, 4.6, 36.06], [0.92, 1.26, 36.05], [3.3, 2.08, 35.93], [0.59, 18.68, 35.93], [4.16, 18.72, 33.97], [6.86, 2.1, 33.71], [4.48, 1.3, 33.74], [6.73, 4.62, 33.64], [0.89, 1.45, 31.93], [3.1, 18.12, 32.18], [1.0, 19.04, 32.13], [2.97, 2.48, 31.99], [6.79, 4.33, 30.56], [4.39, 1.15, 30.41], [6.85, 1.81, 29.99], [4.08, 18.54, 30.3], [0.53, 5.37, 51.06], [3.35, 8.69, 51.06], [1.17, 7.69, 50.41], [2.71, 11.0, 50.41], [4.35, 8.16, 49.22], [6.57, 4.85, 49.22], [4.48, 5.79, 49.18], [6.44, 9.11, 49.17], [2.95, 11.19, 47.43], [0.94, 7.88, 47.42], [3.31, 8.7, 47.37], [0.58, 5.38, 47.37], [4.11, 5.39, 45.29], [6.81, 8.73, 45.29], [4.44, 7.89, 45.16], [6.48, 11.25, 45.16], [0.81, 8.18, 43.46], [3.06, 4.84, 43.46], [0.97, 5.81, 43.46], [2.91, 9.12, 43.46], [6.48, 11.25, 41.76], [4.44, 7.9, 41.76], [6.82, 8.72, 41.63], [4.11, 5.4, 41.64], [0.59, 5.39, 39.58], [3.29, 8.73, 39.58], [0.92, 7.89, 39.46], [2.96, 11.25, 39.45], [4.34, 8.18, 37.76], [6.58, 4.84, 37.76], [4.49, 5.81, 37.75], [6.43, 9.12, 37.76], [2.96, 11.25, 36.06], [0.92, 7.9, 36.05], [3.3, 8.72, 35.93], [0.59, 5.4, 35.93], [4.3, 5.32, 33.96], [6.94, 8.67, 33.71], [4.56, 7.84, 33.83], [6.68, 11.17, 33.72], [1.04, 8.16, 31.92], [3.37, 4.86, 32.06], [1.28, 5.81, 32.0], [3.11, 9.11, 32.03], [6.58, 10.94, 30.76], [4.58, 7.93, 30.36], [0.01, 8.63, 30.01], [4.58, 5.42, 30.34], [0.53, 12.01, 51.06], [3.35, 15.33, 51.06], [1.17, 14.33, 50.41], [2.71, 17.64, 50.41], [4.35, 14.81, 49.22], [6.57, 11.49, 49.22], [4.48, 12.43, 49.18], [6.44, 15.75, 49.17], [2.95, 17.83, 47.43], [0.94, 14.52, 47.42], [3.31, 15.34, 47.37], [0.58, 12.02, 47.37], [4.11, 12.03, 45.29], [6.81, 15.37, 45.29], [4.44, 14.53, 45.16], [6.48, 17.89, 45.16], [0.81, 14.83, 43.46], [3.06, 11.48, 43.46], [0.97, 12.45, 43.46], [2.91, 15.76, 43.46], [6.48, 17.89, 41.76], [4.44, 14.54, 41.76], [6.82, 15.36, 41.63], [4.11, 12.04, 41.64], [0.59, 12.03, 39.58], [3.29, 15.37, 39.58], [0.92, 14.53, 39.46], [2.96, 17.89, 39.45], [4.34, 14.83, 37.76], [6.58, 11.48, 37.76], [4.49, 12.45, 37.75], [6.43, 15.76, 37.76], [2.96, 17.89, 36.06], [0.92, 14.54, 36.05], [3.3, 15.36, 35.93], [0.59, 12.04, 35.93], [4.26, 11.9, 33.95], [6.77, 15.25, 33.81], [4.44, 14.38, 33.84], [6.45, 17.73, 33.87], [0.85, 14.75, 32.01], [3.32, 11.48, 32.04], [1.19, 12.42, 31.99], [2.85, 15.77, 32.33], [6.32, 17.73, 30.88], [4.39, 14.51, 30.72], [6.76, 15.36, 30.18], [4.45, 12.05, 30.29]], "relaxed_positions_A": [[4.68, 4.92, 6.54], [6.94, 0.11, 8.17], [7.02, 5.01, 8.08], [2.59, 1.09, 7.69], [4.37, 8.89, 7.61], [2.85, 5.05, 8.64], [6.17, 2.6, 9.17], [3.57, 7.52, 10.11], [3.38, 2.48, 10.16], [6.23, 6.39, 10.37], [0.88, 8.56, 10.29], [0.77, 2.49, 11.42], [4.3, 0.02, 11.57], [0.0, 4.98, 12.72], [0.0, 0.0, 12.72], [2.72, 6.11, 12.72], [4.32, 3.85, 12.72], [2.72, 0.0, 13.85], [6.25, 7.47, 14.08], [3.52, 2.49, 15.21], [3.52, 7.47, 15.21], [6.25, 1.36, 15.21], [0.8, 3.62, 15.21], [0.8, 7.47, 16.34], [4.32, 4.98, 16.57], [0.0, 0.0, 17.7], [0.0, 4.98, 17.7], [2.72, 1.13, 17.7], [4.32, 8.83, 17.7], [2.72, 4.98, 18.83], [6.25, 2.49, 19.06], [3.52, 7.47, 20.19], [3.52, 2.49, 20.19], [6.25, 6.34, 20.19], [0.8, 8.6, 20.19], [0.8, 2.49, 21.32], [4.32, 0.0, 21.55], [0.0, 4.98, 22.68], [0.0, 0.0, 22.68], [2.72, 6.11, 22.68], [4.32, 3.85, 22.68], [2.75, 19.9, 23.81], [6.15, 7.45, 24.05], [3.57, 2.46, 25.2], [3.45, 7.47, 25.21], [6.3, 1.33, 25.35], [0.87, 3.56, 24.88], [0.71, 7.37, 26.3], [3.97, 4.95, 26.73], [0.42, 0.09, 27.58], [6.8, 4.82, 27.1], [3.06, 1.16, 27.81], [4.15, 8.92, 27.72], [1.99, 4.1, 28.61], [4.68, 14.88, 6.54], [6.94, 10.07, 8.17], [7.02, 14.97, 8.08], [2.59, 11.05, 7.69], [4.37, 18.85, 7.61], [2.85, 15.01, 8.64], [6.17, 12.56, 9.17], [3.57, 17.48, 10.11], [3.38, 12.44, 10.16], [6.23, 16.35, 10.37], [0.88, 18.52, 10.29], [0.77, 12.45, 11.42], [4.3, 9.98, 11.57], [0.0, 14.94, 12.72], [0.0, 9.96, 12.72], [2.72, 16.07, 12.72], [4.32, 13.81, 12.72], [2.72, 9.96, 13.85], [6.25, 17.43, 14.08], [3.52, 12.45, 15.21], [3.52, 17.43, 15.21], [6.25, 11.32, 15.21], [0.8, 13.58, 15.21], [0.8, 17.43, 16.34], [4.32, 14.94, 16.57], [0.0, 9.96, 17.7], [0.0, 14.94, 17.7], [2.72, 11.09, 17.7], [4.32, 18.79, 17.7], [2.72, 14.94, 18.83], [6.25, 12.45, 19.06], [3.52, 17.43, 20.19], [3.52, 12.45, 20.19], [6.25, 16.3, 20.19], [0.8, 18.56, 20.19], [0.8, 12.45, 21.32], [4.32, 9.96, 21.55], [0.0, 14.94, 22.68], [0.0, 9.96, 22.68], [2.72, 16.07, 22.68], [4.32, 13.81, 22.68], [2.72, 9.97, 23.82], [6.42, 17.44, 23.99], [3.49, 12.45, 25.21], [3.74, 17.37, 25.09], [6.19, 11.33, 25.17], [0.78, 13.57, 25.18], [1.01, 17.37, 26.31], [4.51, 14.86, 26.57], [6.98, 9.79, 27.49], [0.16, 14.99, 27.63], [2.45, 11.11, 27.62], [4.8, 18.91, 27.29], [2.76, 15.41, 28.6], [0.56, 18.64, 51.13], [3.37, 2.04, 51.13], [1.19, 1.04, 50.48], [2.73, 4.35, 50.48], [4.38, 1.51, 49.28], [6.59, 18.11, 49.28], [4.51, 19.06, 49.24], [6.46, 2.46, 49.24], [2.97, 4.54, 47.49], [0.96, 1.22, 47.48], [3.34, 2.04, 47.43], [0.6, 18.65, 47.44], [4.13, 18.66, 45.35], [6.83, 2.08, 45.35], [4.46, 1.24, 45.23], [6.5, 4.6, 45.22], [0.84, 1.53, 43.53], [3.08, 18.11, 43.53], [0.99, 19.08, 43.53], [2.93, 2.47, 43.53], [6.5, 4.59, 41.83], [4.46, 1.25, 41.82], [6.84, 2.07, 41.7], [4.13, 18.67, 41.7], [0.61, 18.66, 39.64], [3.31, 2.08, 39.65], [0.94, 1.24, 39.52], [2.98, 4.6, 39.52], [4.36, 1.53, 37.82], [6.6, 18.11, 37.82], [4.51, 19.08, 37.82], [6.45, 2.47, 37.82], [2.98, 4.59, 36.12], [0.94, 1.25, 36.11], [3.32, 2.07, 35.99], [0.61, 18.67, 36.0], [4.18, 18.74, 34.05], [6.87, 2.09, 33.81], [4.48, 1.31, 33.77], [6.71, 4.6, 33.71], [0.89, 1.48, 32.0], [3.12, 18.17, 32.24], [1.0, 19.06, 32.2], [2.98, 2.49, 32.04], [6.77, 4.3, 30.59], [4.39, 1.17, 30.38], [6.86, 1.83, 30.08], [4.09, 18.54, 30.36], [0.56, 5.36, 51.13], [3.37, 8.68, 51.13], [1.19, 7.68, 50.48], [2.73, 10.99, 50.48], [4.38, 8.15, 49.28], [6.59, 4.83, 49.28], [4.51, 5.78, 49.24], [6.46, 9.1, 49.24], [2.97, 11.18, 47.49], [0.96, 7.86, 47.48], [3.34, 8.68, 47.43], [0.6, 5.37, 47.44], [4.13, 5.38, 45.35], [6.83, 8.72, 45.35], [4.46, 7.88, 45.23], [6.5, 11.24, 45.22], [0.84, 8.17, 43.53], [3.08, 4.83, 43.53], [0.99, 5.8, 43.53], [2.93, 9.11, 43.53], [6.5, 11.23, 41.83], [4.46, 7.89, 41.82], [6.84, 8.71, 41.7], [4.13, 5.39, 41.7], [0.61, 5.38, 39.64], [3.31, 8.72, 39.65], [0.94, 7.88, 39.52], [2.98, 11.24, 39.52], [4.36, 8.17, 37.82], [6.6, 4.83, 37.82], [4.51, 5.8, 37.82], [6.45, 9.11, 37.82], [2.98, 11.23, 36.12], [0.94, 7.89, 36.11], [3.32, 8.71, 35.99], [0.61, 5.39, 36.0], [4.29, 5.32, 34.04], [6.96, 8.68, 33.79], [4.58, 7.83, 33.88], [6.71, 11.2, 33.76], [1.05, 8.15, 31.99], [3.35, 4.88, 32.13], [1.25, 5.8, 32.09], [3.12, 9.12, 32.11], [6.52, 10.85, 30.81], [4.48, 7.97, 30.32], [0.01, 8.56, 30.09], [4.58, 5.47, 30.45], [0.56, 12.0, 51.13], [3.37, 15.32, 51.13], [1.19, 14.32, 50.48], [2.73, 17.63, 50.48], [4.38, 14.79, 49.28], [6.59, 11.47, 49.28], [4.51, 12.42, 49.24], [6.46, 15.74, 49.24], [2.97, 17.82, 47.49], [0.96, 14.5, 47.48], [3.34, 15.32, 47.43], [0.6, 12.01, 47.44], [4.13, 12.02, 45.35], [6.83, 15.36, 45.35], [4.46, 14.52, 45.23], [6.5, 17.88, 45.22], [0.84, 14.81, 43.53], [3.08, 11.47, 43.53], [0.99, 12.44, 43.53], [2.93, 15.75, 43.53], [6.5, 17.87, 41.83], [4.46, 14.53, 41.82], [6.84, 15.35, 41.7], [4.13, 12.03, 41.7], [0.61, 12.02, 39.64], [3.31, 15.36, 39.65], [0.94, 14.52, 39.52], [2.98, 17.88, 39.52], [4.36, 14.81, 37.82], [6.6, 11.47, 37.82], [4.51, 12.44, 37.82], [6.45, 15.75, 37.82], [2.98, 17.87, 36.12], [0.94, 14.53, 36.11], [3.32, 15.35, 35.99], [0.61, 12.03, 36.0], [4.26, 11.89, 34.02], [6.78, 15.24, 33.88], [4.45, 14.36, 33.88], [6.48, 17.73, 33.92], [0.87, 14.76, 32.07], [3.3, 11.5, 32.1], [1.17, 12.41, 32.01], [2.85, 15.8, 32.45], [6.35, 17.72, 30.91], [4.35, 14.59, 30.77], [6.75, 15.34, 30.26], [4.47, 12.1, 30.39]], "largest_force_eV_per_A": 0.031}, "notes_on_the_results": {"warnings": ["MgTe₂'s bare levels, and so the dipole, are those of its partly filled plane, and may be far from a real surface's. So may the line-up, where the crystals hardly bond."]}, "run_times": ["structure search with the learned potential PET-MAD and D3 (252 atoms): 329 s on 16 vCPUs (Intel Xeon).", "r²SCAN+rVV10 potentials and edges of a bulk crystal in our DFT code, 2 runs (12 atoms): 6 to 7 s each on 16 vCPUs (AMD EPYC).", "HSE06 band edges of a bulk crystal in our DFT code, 2 runs (12 atoms): 14 to 18 s each on 16 vCPUs (AMD EPYC).", "r²SCAN+rVV10 relaxation of a slab in our DFT code, 3 runs (108 to 252 atoms): 197 to 3,984 s each on 16 vCPUs (Intel Xeon).", "r²SCAN+rVV10 single point of a slab in our DFT code (252 atoms): 339 s on 60 vCPUs (Intel Xeon).", "r²SCAN+rVV10 single point of a slab in our DFT code, 2 runs (108 to 144 atoms): 129 to 166 s each on 16 vCPUs (Intel Xeon)."]}